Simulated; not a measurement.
{"formula": "KAlGe3O8", "space_group": "Cm", "property": "band gap", "method": {"name": "HSE06, without phonons or spin–orbit coupling, but for the values that name the coupling", "program": "dft", "known_error": "In our tests on crystals other than halides to which it gave 4 to 6 eV, HSE06 missed 14 measured band gaps by 0.4 eV on average, nearly always too narrow, and 28 edges of absorption by as much, either way."}, "values": {"band_gap_eV": 5.11, "gap_type": "direct", "valence_top_at": "Γ", "conduction_bottom_at": "Γ", "least_direct_gap_eV": 5.11, "band_gap_with_spin_orbit_eV": 5.11}, "structure": {"cell": {"a": 13.632, "b": 2.877, "c": 9.69, "beta": 134.52}, "sites": [["K", "2a", 0, 0, 0], ["Al", "2a", 0.1474, 0, 0.8161], ["Ge", "2a", 0.3331, 0, 0.4878], ["Ge", "2a", 0.6605, 0, 0.5206], ["Ge", "2a", 0.8413, 0, 0.1739], ["O", "2a", 0.0369, 0, 0.3772], ["O", "2a", 0.2941, 0, 0.6443], ["O", "2a", 0.3316, 0, 0.2943], ["O", "2a", 0.3481, 0, 0.0536], ["O", "2a", 0.6526, 0, 0.9534], ["O", "2a", 0.6616, 0, 0.707], ["O", "2a", 0.6981, 0, 0.3583], ["O", "2a", 0.954, 0, 0.6228]], "relaxed_in": "r²SCAN", "starting_structure": "a guess, made by putting other elements into another crystal's structure, and relaxing or resizing it with learned potentials"}, "ground_state": {"method": "r²SCAN", "program": "dft", "energy_above_hull_meV_per_atom": 0, "band_gap_eV": 3.96, "magnetic_order": "none"}, "notes_on_the_results": {"notes": ["Spin–orbit coupling doesn't change the gap in r²SCAN on this structure, and so is taken not to change HSE06's."]}, "run_times": {"this_property": ["HSE06 single point with band energies (13 atoms, 48 k-points, bands at 2 k-points): 22 s on 16 vCPUs (Intel Xeon).", "r²SCAN+SOC single point with band energies (13 atoms, 81 k-points, with a search for the band edges over many further k-points): 26 s on 16 vCPUs (Intel Xeon).", "Together these used 13 vCPU-minutes.", "Of these, the runs added for a study of the band edges with spin–orbit coupling (methods run: r²SCAN+SOC) used 6.9 vCPU-minutes.", "A calculation may also rest on runs that weren't added for it."]}}